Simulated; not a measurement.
{"formula": "Mg3In13", "space_group": "P4/mmm", "property": "orbital make-up of the electronic states", "method": {"name": "r²SCAN, with Löwdin's projections of the states", "program": "our DFT code", "known_error": "In our tests on 61 crystals, our DFT code and VASP agreed within 0.05 eV on a centre and 1 point on a share nine times in ten, but another choice of orbitals often changes a share by 10 to 60% of itself, and typically moves a centre by 0.1 eV, or by 0.3 for an early metal's d and 0.7 for a metal's p."}, "notes": ["Our DFT code projects the states on free atoms' orbitals, made orthogonal by Löwdin's method, and our own script averages over energy, so counts and shares are approximate.", "A shell's centre is the mean energy of the middle 80% of its filled states, over all its element's atoms, and its marks are the means around their 10% and 90% points. Its count includes its share of the bonds, so a formally empty shell has one too.", "Energies are from the Fermi level, and states are counted down to −17 eV. A shell may have gaps between its marks, so its centre is a mean and needn't be a level. Weight in a distant band can pull a mark far out, and the centre too.", "Densities of states are of both spins, and are converged to about 5%, except beside narrow peaks and in dips. Those at the Fermi level are averaged over about 0.1 eV, so beside a steep edge they take in its tail.", "The rest of the states lies in shells that aren't named, such as most elements' outer s, or in no orbital, as between the atoms. Most metals' empty p shells aren't projected on, so their neighbours' counts and shares take in part of that weight.", "These states are calculated without spin–orbit coupling, which would split In 5p."], "values": {"filled_shells": {"In 5s": {"electrons_per_atom": 1.3, "centre_eV": -4.8, "lower_mark_eV": -8.6, "upper_mark_eV": -1.0}, "In 5p": {"electrons_per_atom": 2.0, "centre_eV": -3.5, "lower_mark_eV": -7.7, "upper_mark_eV": -0.6}}, "states_at_the_fermi_level_per_eV_per_atom": 0.38, "mean_states_per_eV_per_atom_in_ranges_from_the_fermi_level": {"−1.5 to 0 eV": 0.4, "−0.3 to 0 eV": 0.39, "0 to 0.3 eV": 0.41, "0 to 1.5 eV": 0.44}, "shares_at_the_fermi_level_percent": {"In 5p": 63, "In 5s": 27, "the rest": 10}, "states_at_the_fermi_level_per_eV_per_atom_of_its_element": {"In 5s": 0.12, "In 5p": 0.29}}, "structure": {"cell": {"a": 4.598, "c": 18.764}, "sites": [["Mg", "1a", 0, 0, 0], ["Mg", "2g", 0, 0, 0.2447], ["In", "1b", 0, 0, 0.5], ["In", "1c", 0.5, 0.5, 0], ["In", "1d", 0.5, 0.5, 0.5], ["In", "2h", 0.5, 0.5, 0.2449], ["In", "4i", 0, 0.5, 0.1224], ["In", "4i", 0, 0.5, 0.368]], "relaxed_in": "r²SCAN", "starting_structure": "a guess, made by putting other elements into another crystal's structure, and relaxing or resizing it with learned potentials"}, "ground_state": {"method": "r²SCAN", "program": "our DFT code", "energy_above_hull_meV_per_atom": 20, "magnetic_order": "none"}, "notes_on_the_results": {"notes": ["Within 1.5 eV of the Fermi level the density of states, per eV and atom and averaged over about 0.1 eV, is highest (0.48) at +0.70 eV. Within 1.5 eV of the Fermi level it is lowest (0.37) at −0.05 eV."]}, "run_times": {"this_property": ["Our DFT code, r²SCAN single point with density of states (16 atoms, 192 k-points, 784-point k-mesh for the density of states): 35 s on 16 vCPUs (AMD EPYC)."]}}